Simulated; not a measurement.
{"material": "Ia-3 Y₂O₃(110) on R-3 ZnTiO₃(10-14)", "family": "junctions of semiconductors and insulators", "design": {"substrate": "ZnTiO3", "film": "Y2O3", "fit": 1}, "method": "One abrupt interface between two stoichiometric slabs in vacuum, at 0 K, with the film strained to the substrate. Indices are on the axes of each space group's standard setting. Each crystal was relaxed beforehand in r²SCAN+rVV10 in VASP. The learned potential PET-MAD ranked its faces and endings, and with D3 chose the arrangement, and but for magnetic metals and some other magnets set the film's thinning and inner displacements and each slab's far face, which DFT holds as they are. r²SCAN+rVV10 in our DFT code (PAW, 480 eV, dipole correction) relaxed up to 6 Å on each side of the interface, and the same atoms of each slab alone, for up to three pairs of endings. The values are those of the pair with the highest work of separation less the cost of its two cuts, which is the potential's less what the bare slabs gain in DFT. Band edges are those of the unstrained bulk crystals in HSE06, plus any spin–orbit shift from r²SCAN in VASP, lined up by the atoms' potentials in each slab's middle, and followed to the interface along any field there.", "check_against_measurements": {"summary": "The valence offsets were compared with published measurements on 103 pairs, whatever face was measured, and the conduction offsets on 40, many of them derived from measured gaps. They were 0.91 and 0.93 eV off (root mean square). Half of the valence offsets were within 0.38 eV, but 19 missed by over 1 eV, and the worst by 3.9 eV. Sorted afterwards, those with a face that is said to be made neutral by a partly filled plane, or with a warning of a field, did no better than predicting no change, and those with a gap of over 6 eV were about 1.2 eV off. The work and the dipole are unchecked. About a fifth of the library was added after this comparison: most of its magnets, ordered alloys and semimetals, every crystal of over 24 atoms, and those with Pr, Nd or a noble gas.", "properties": {"valence offset": {"bar": "missed, with a mean error in a change of 0.92 eV, against a bar of 0.35 and 1.76 for predicting no change", "least_change_taken_as_resolved": "0.95 eV"}, "conduction offset": {"bar": "missed, with a mean error in a change of 0.70 eV, against a bar of 0.35 and 1.42 for predicting no change", "least_change_taken_as_resolved": "0.95 eV"}}}, "known_limit": "Our DFT code often warns that a k-mesh, which is shifted off Γ, lacks the crystal's symmetry. For 107 bulk crystals with that warning, the HSE06 gaps were within 0.1 eV of VASP's. Its effect on the slabs is untested.", "warnings": ["Only those faces of Y₂O₃ that have small cells were tried, so it may have one of lower energy.", "Nothing tests how far the two crystals would react in time, or whether this interface could be grown. Other faces, endings or oxygen contents can give very different values."], "caution": "Some of these results are doubtful; see the notes after them.", "substrate": {"formula": "ZnTiO3", "space_group": "R-3", "lattice_lengths_A": [5.069, 5.069, 13.822], "face": "(10-14)", "cells_in_the_ending": 1, "outer_planes_before_relaxing": "O, O₂ at 0.7 Å, ZnTi at 1.1 Å, ZnTi at 1.5 Å (the cut goes through a plane of O₂, and leaves it partly filled, with O)", "on_the_relaxed_bare_face": "each element's outermost atom lies at a depth of 0.0 Å for O, 1.0 Å for Ti and 1.1 Å for Zn", "hse06_gap_eV": 4.76, "r2scan_rvv10_gap_without_spin_orbit_coupling_eV": 3.45, "spin_orbit_coupling_included": true, "bare_ionisation_energy_eV": 8.35, "bare_electron_affinity_eV": 3.59}, "film": {"formula": "Y2O3", "space_group": "Ia-3", "lattice_lengths_A": [10.585, 10.585, 10.585], "face": "(110)", "cells_in_the_ending": 1, "outer_planes_before_relaxing": "Y₃O₃, YO₃ at 0.4 Å, YO₃ at 1.9 Å, Y₃O₂ at 2.2 Å", "on_the_relaxed_bare_face": "each element's outermost atom lies at a depth of 0.0 Å for O and 0.0 Å for Y", "note": "The lattice lengths are the unstrained crystal's, and the bare levels the strained film's.", "hse06_gap_eV": 5.68, "r2scan_rvv10_gap_without_spin_orbit_coupling_eV": 4.61, "spin_orbit_coupling_included": true, "bare_ionisation_energy_eV": 5.83, "bare_electron_affinity_eV": 0.15}, "fit": "1 cell of Y₂O₃(110) on 2 of ZnTiO₃(10-14), with [1-1-1] along [3-2-1-1], in 75.5 Å² and 240 atoms; the film is strained by −0.5% and −4.2% in the plane and +2.4% along its normal", "values": {"valence_offset_eV": 0.27, "conduction_offset_eV": 1.19, "work_of_separation_J_per_m2": 1.69, "shortest_distance_across_A": 1.86, "interface_dipole_eV": -2.25, "alignment": "staggered (type II), with the lower conduction edge in ZnTiO₃ and the higher valence edge in Y₂O₃"}, "standard_errors": {"work_of_separation_J_per_m2": 0.01, "valence_offset_eV": 0.18, "conduction_offset_eV": 0.18, "interface_dipole_eV": 0.27, "shortest_distance_across_A": 0.01}, "definitions": {"valence_offset_eV": "The film's valence edge less the substrate's.", "conduction_offset_eV": "The film's conduction edge less the substrate's.", "work_of_separation_J_per_m2": "The energy to part the interface into two relaxed slabs, with the film still strained.", "shortest_distance_across_A": "The shortest distance between an atom of the substrate and one of the film.", "interface_dipole_eV": "How far joining raises the film's levels against the substrate's, from where a common vacuum level puts them.", "standard_errors": "Rough allowances for tied endings, a field in a slab, charge in r²SCAN's bands or a semimetal's gap on the k-mesh. They aren't statistical, and leave out the method's own error."}, "search": ["the learned potential PET-MAD, with D3's dispersion, relaxed 64 placings of 2 pairs of endings, and has a work of separation of 1.76 J/m² for this one", "ZnTiO₃ ends, before relaxing and in one cell of its face, in O, O₂ at 0.7 Å, ZnTi at 1.1 Å, ZnTi at 1.5 Å (the cut goes through a plane of O₂, and leaves it partly filled, with O)", "Y₂O₃ ends, before relaxing and in one cell of its face, in Y₃O₃, YO₃ at 0.4 Å, YO₃ at 1.9 Å, Y₃O₂ at 2.2 Å"], "other_endings": ["in the same DFT with Y₂O₃ ending in YO₃, Y₃O₂ at 0.4 Å, O at 0.6 Å, Y₃O₃ at 2.1 Å, which ranks 0.03 J/m² behind: valence offset +0.63 eV, conduction offset +1.55 eV, dipole −1.71 eV and work of separation 1.67 J/m², with a bare ionisation energy of 6.01 eV for Y₂O₃ and O–Ti nearest across (its joined cell's furthest atom, of O, moved 0.64 Å)", "another pair of endings ties with the first, in this ranking or in the potential's alone, so its values could have come first"], "bonding": "shortest distance across 1.86 Å (O–Ti, the film's atom first); contacts within 1.17 times their covalent radii and 0.7 Å of both atoms' shortest: O–Ti 2.6 per nm² at 1.86–2.02 Å, O–Zn 4.0 per nm² at 2.07–2.14 Å, Y–O 9.3 per nm² at 2.28–2.79 Å, Y–Zn 1.3 per nm² at 2.90 Å", "structure": {"cell_A": [[5.069, 7.449, 0.0], [-5.069, 7.449, 0.0], [0.0, 0.0, 51.2]], "symbols": "O O O Ti Zn Zn Ti O O O O O O Ti Zn Zn Ti O O O O O O Ti Zn Zn Ti O O O O O O Ti Zn Zn Ti O O O O O O Ti Zn Zn Ti O O O O O O Ti Zn Zn Ti O O O O O O Ti Zn Zn Ti O O O O O O Ti Zn Zn Ti O O O O O O Ti Zn Zn Ti O O O O O O Ti Zn Zn Ti O O O O O O Ti Zn Zn Ti O O O O O O Ti Zn Zn Ti O O O O O O Ti Zn Zn Ti O O O O O O Ti Zn Zn Ti O O O O Y O O Y Y O O Y O Y O O O Y Y O O O Y O Y O O Y Y O O Y O Y O O O Y Y O O O Y O Y O O Y Y O O Y O Y O O O Y Y O O O Y O Y O O Y Y O O Y O Y O O O Y Y O O O Y O Y O O Y Y O O Y O Y O O O Y Y O O O Y", "substrate_atoms": 140, "positions_from_the_learned_potential_A": [[-1.58, 7.52, 6.85], [-0.71, 12.28, 7.53], [0.75, 1.16, 7.53], [-0.25, 6.61, 7.8], [-0.13, 2.86, 8.0], [2.59, 4.57, 8.39], [-2.69, 8.11, 8.14], [1.58, 6.26, 8.35], [-1.97, 9.9, 8.54], [3.99, 7.14, 9.34], [0.97, 3.59, 9.5], [-3.29, 8.34, 10.21], [-1.72, 11.97, 10.32], [-2.57, 10.03, 10.51], [2.51, 6.35, 10.63], [-0.04, 0.45, 10.89], [-0.02, 4.13, 11.01], [-0.88, 9.69, 11.23], [0.7, 5.84, 11.3], [1.53, 3.18, 12.02], [3.52, 7.0, 12.22], [-0.7, 11.81, 12.93], [-4.22, 7.95, 12.97], [0.0, 6.08, 13.24], [0.0, 2.29, 13.32], [2.53, 3.91, 13.63], [-2.53, 7.57, 13.71], [1.68, 5.7, 13.99], [-1.83, 9.29, 14.02], [4.09, 6.65, 14.74], [0.98, 3.0, 14.93], [-3.23, 7.81, 15.65], [-1.68, 11.4, 15.68], [-2.53, 9.53, 15.96], [2.53, 5.74, 16.03], [-0.0, 7.36, 16.35], [0.0, 3.57, 16.42], [-0.85, 9.15, 16.7], [0.7, 5.29, 16.73], [1.55, 2.65, 17.45], [3.52, 6.45, 17.65], [-0.7, 11.26, 18.36], [0.85, 7.4, 18.4], [-0.0, 5.53, 18.67], [0.0, 1.74, 18.75], [-2.53, 10.81, 19.06], [2.53, 7.02, 19.14], [1.68, 5.15, 19.42], [-1.83, 8.74, 19.45], [4.07, 6.09, 20.16], [1.01, 2.44, 20.37], [1.85, 7.27, 21.13], [-1.65, 10.88, 21.12], [-2.55, 8.97, 21.41], [2.65, 5.25, 21.6], [0.02, 6.74, 21.65], [0.05, 3.02, 21.87], [-0.78, 8.57, 21.98], [0.8, 4.75, 22.14], [-3.48, 9.49, 22.88], [3.69, 6.01, 23.13], [-0.56, 10.67, 23.74], [1.15, 6.94, 24.21], [0.17, 4.99, 24.04], [0.13, 1.12, 23.95], [-2.07, 10.21, 25.22], [2.81, 6.41, 24.95], [1.81, 4.49, 24.85], [-1.36, 8.13, 25.04], [-0.78, 12.74, 25.48], [3.49, 7.52, 6.85], [-0.71, 4.83, 7.53], [0.75, 8.61, 7.53], [-0.25, 14.06, 7.8], [-0.13, 10.31, 8.0], [-2.48, 4.57, 8.39], [2.38, 8.11, 8.14], [-3.49, 6.26, 8.35], [3.1, 9.9, 8.54], [-1.08, 7.14, 9.34], [0.97, 11.04, 9.5], [1.78, 8.34, 10.21], [-1.72, 4.52, 10.32], [2.49, 10.03, 10.51], [-2.56, 6.35, 10.63], [-0.04, 7.9, 10.89], [-0.02, 11.58, 11.01], [-0.88, 2.24, 11.23], [0.7, 13.28, 11.3], [1.53, 10.63, 12.02], [-1.55, 7.0, 12.22], [-0.7, 4.36, 12.93], [0.85, 7.95, 12.97], [-0.0, 13.53, 13.24], [-0.0, 9.74, 13.32], [-2.53, 3.91, 13.63], [2.53, 7.57, 13.71], [-3.39, 5.7, 13.99], [3.23, 9.29, 14.02], [-0.98, 6.65, 14.74], [0.98, 10.45, 14.93], [1.83, 7.81, 15.65], [-1.68, 3.95, 15.68], [2.53, 9.53, 15.96], [-2.53, 5.74, 16.03], [-0.0, 14.81, 16.35], [-0.0, 11.02, 16.42], [-0.85, 1.7, 16.7], [0.7, 12.74, 16.73], [1.55, 10.1, 17.45], [-1.55, 6.45, 17.65], [-0.7, 3.81, 18.36], [-4.22, 7.4, 18.4], [-0.0, 12.98, 18.67], [-0.0, 9.19, 18.75], [2.53, 10.81, 19.06], [-2.53, 7.02, 19.14], [-3.39, 5.15, 19.42], [3.23, 8.74, 19.45], [-1.01, 6.07, 20.15], [1.03, 9.89, 20.39], [-3.22, 7.26, 21.11], [-1.63, 3.41, 21.18], [2.55, 8.99, 21.44], [-2.42, 5.23, 21.59], [0.0, 14.26, 21.68], [-0.01, 10.51, 21.83], [4.28, 8.59, 22.1], [0.78, 12.21, 22.06], [1.68, 9.5, 22.99], [-1.32, 5.96, 23.13], [-0.59, 3.23, 23.88], [-3.92, 6.86, 24.05], [0.18, 12.47, 23.95], [0.04, 8.53, 23.74], [2.74, 10.13, 24.81], [-2.29, 6.45, 24.9], [1.79, 11.94, 24.8], [3.77, 8.05, 25.2], [-0.69, 5.42, 25.62], [-3.36, 7.96, 44.35], [2.94, 10.25, 44.2], [1.5, 11.88, 44.31], [2.27, 4.19, 44.13], [-2.11, 6.23, 44.02], [2.87, 6.21, 43.94], [3.75, 8.21, 44.1], [-0.61, 7.88, 43.82], [-2.09, 9.62, 43.81], [-0.8, 4.35, 43.76], [-4.69, 7.87, 42.6], [1.52, 6.39, 42.31], [2.04, 9.86, 42.3], [-0.82, 13.38, 42.33], [0.75, 11.8, 42.22], [0.77, 4.29, 42.26], [-0.78, 10.21, 42.05], [-3.05, 6.28, 42.07], [-3.52, 9.67, 42.08], [0.41, 8.29, 41.94], [-0.77, 4.26, 40.6], [3.0, 6.42, 40.49], [4.48, 8.2, 40.52], [-1.11, 7.91, 40.33], [-2.1, 9.91, 40.27], [2.98, 9.93, 40.26], [2.01, 4.47, 40.21], [1.48, 11.65, 40.06], [-2.12, 5.97, 40.04], [1.68, 8.11, 39.95], [0.45, 4.1, 38.62], [-0.64, 10.14, 38.51], [3.93, 6.11, 38.5], [-3.4, 9.61, 38.46], [0.1, 0.61, 38.36], [0.13, 8.05, 38.36], [-3.4, 6.5, 38.26], [-1.15, 2.55, 38.22], [-0.65, 5.97, 38.21], [0.45, 12.01, 38.1], [1.67, 7.99, 36.76], [-2.1, 10.14, 36.7], [1.49, 4.47, 36.67], [2.01, 11.63, 36.52], [2.98, 6.19, 36.44], [-2.09, 6.19, 36.45], [-1.1, 8.2, 36.38], [4.47, 7.91, 36.22], [3.0, 9.69, 36.19], [-0.77, 11.84, 36.13], [0.45, 7.82, 34.79], [-3.52, 6.41, 34.68], [-3.02, 9.82, 34.67], [-0.77, 5.88, 34.63], [0.8, 4.32, 34.53], [0.77, 11.78, 34.53], [-0.77, 2.77, 34.43], [2.04, 6.27, 34.39], [1.54, 9.69, 34.38], [0.45, 0.83, 34.27], [-0.78, 11.71, 32.93], [-2.07, 6.41, 32.86], [-0.6, 8.2, 32.84], [3.96, 7.91, 32.68], [2.98, 9.91, 32.61], [-2.09, 9.91, 32.61], [2.01, 11.92, 32.54], [1.49, 4.18, 32.39], [2.96, 5.97, 32.36], [-3.4, 8.12, 32.3], [0.46, 11.55, 30.93], [-0.66, 2.69, 30.83], [-1.18, 6.12, 30.81], [1.67, 9.59, 30.78], [0.1, 8.06, 30.7], [0.15, 0.61, 30.68], [1.65, 6.49, 30.64], [-1.16, 9.99, 30.53], [-0.63, 13.45, 30.66], [0.43, 4.57, 30.45], [-3.4, 8.01, 29.05], [2.98, 10.14, 28.98], [1.6, 11.85, 29.03], [2.0, 4.21, 28.84], [-2.13, 6.18, 28.75], [3.04, 6.21, 28.85], [3.93, 8.24, 28.72], [-0.51, 7.83, 28.49], [-2.08, 9.68, 28.49], [-0.75, 4.4, 28.46], [-4.77, 7.81, 27.08], [1.95, 6.44, 26.79], [2.03, 9.79, 26.73], [-0.25, 13.34, 27.86], [0.77, 11.75, 26.89], [0.84, 4.38, 26.95], [-0.76, 10.15, 26.8], [-2.95, 6.45, 26.64], [1.46, 2.28, 26.63], [0.45, 8.19, 26.6]], "relaxed_positions_A": [[-1.58, 7.52, 6.85], [-0.71, 12.28, 7.53], [0.75, 1.16, 7.53], [-0.25, 6.61, 7.8], [-0.13, 2.86, 8.0], [2.59, 4.57, 8.39], [-2.69, 8.11, 8.14], [1.58, 6.26, 8.35], [-1.97, 9.9, 8.54], [3.99, 7.14, 9.34], [0.97, 3.59, 9.5], [-3.29, 8.34, 10.21], [-1.72, 11.97, 10.32], [-2.57, 10.03, 10.51], [2.51, 6.35, 10.63], [-0.04, 0.45, 10.89], [-0.02, 4.13, 11.01], [-0.88, 9.69, 11.23], [0.7, 5.84, 11.3], [1.53, 3.18, 12.02], [3.52, 7.0, 12.22], [-0.7, 11.81, 12.93], [-4.22, 7.95, 12.97], [0.0, 6.08, 13.24], [0.0, 2.29, 13.32], [2.53, 3.91, 13.63], [-2.53, 7.57, 13.71], [1.68, 5.7, 13.99], [-1.83, 9.29, 14.02], [4.09, 6.65, 14.74], [0.98, 3.0, 14.93], [-3.23, 7.81, 15.65], [-1.68, 11.4, 15.68], [-2.53, 9.53, 15.96], [2.53, 5.74, 16.03], [0.0, 7.36, 16.35], [0.0, 3.57, 16.42], [-0.85, 9.15, 16.7], [0.7, 5.29, 16.73], [1.55, 2.65, 17.45], [3.52, 6.45, 17.65], [-0.7, 11.26, 18.36], [0.85, 7.4, 18.4], [0.0, 5.53, 18.67], [0.0, 1.74, 18.75], [-2.53, 10.81, 19.06], [2.53, 7.02, 19.14], [1.68, 5.15, 19.42], [-1.83, 8.74, 19.45], [4.07, 6.1, 20.15], [1.01, 2.45, 20.37], [1.85, 7.26, 21.12], [-1.65, 10.89, 21.12], [-2.55, 8.97, 21.41], [2.64, 5.25, 21.6], [0.02, 6.74, 21.66], [0.04, 3.03, 21.87], [-0.78, 8.58, 21.98], [0.8, 4.75, 22.15], [-3.47, 9.5, 22.88], [3.69, 6.01, 23.13], [-0.55, 10.67, 23.75], [1.13, 6.94, 24.21], [0.18, 5.0, 24.04], [0.13, 1.15, 23.97], [-2.09, 10.18, 25.21], [2.8, 6.42, 24.96], [1.82, 4.5, 24.85], [-1.37, 8.13, 25.05], [-0.77, 12.77, 25.48], [3.49, 7.52, 6.85], [-0.71, 4.83, 7.53], [0.75, 8.61, 7.53], [-0.25, 14.06, 7.8], [-0.13, 10.31, 8.0], [-2.48, 4.57, 8.39], [2.38, 8.11, 8.14], [-3.49, 6.26, 8.35], [3.1, 9.9, 8.54], [-1.08, 7.14, 9.34], [0.97, 11.04, 9.5], [1.78, 8.34, 10.21], [-1.72, 4.52, 10.32], [2.49, 10.03, 10.51], [-2.56, 6.35, 10.63], [-0.04, 7.9, 10.89], [-0.02, 11.58, 11.01], [-0.88, 2.24, 11.23], [0.7, 13.28, 11.3], [1.53, 10.63, 12.02], [-1.55, 7.0, 12.22], [-0.7, 4.36, 12.93], [0.85, 7.95, 12.97], [0.0, 13.53, 13.24], [0.0, 9.74, 13.32], [-2.53, 3.91, 13.63], [2.53, 7.57, 13.71], [-3.39, 5.7, 13.99], [3.23, 9.29, 14.02], [-0.98, 6.65, 14.74], [0.98, 10.45, 14.93], [1.83, 7.81, 15.65], [-1.68, 3.95, 15.68], [2.53, 9.53, 15.96], [-2.53, 5.74, 16.03], [0.0, 14.81, 16.35], [0.0, 11.02, 16.42], [-0.85, 1.7, 16.7], [0.7, 12.74, 16.73], [1.55, 10.1, 17.45], [-1.55, 6.45, 17.65], [-0.7, 3.81, 18.36], [-4.22, 7.4, 18.4], [0.0, 12.98, 18.67], [0.0, 9.19, 18.75], [2.53, 10.81, 19.06], [-2.53, 7.02, 19.14], [-3.39, 5.15, 19.42], [3.23, 8.74, 19.45], [-1.01, 6.07, 20.15], [1.03, 9.89, 20.39], [-3.22, 7.25, 21.1], [-1.63, 3.41, 21.18], [2.54, 8.99, 21.44], [-2.42, 5.23, 21.6], [0.0, 14.27, 21.69], [-0.01, 10.52, 21.83], [4.28, 8.6, 22.1], [0.78, 12.22, 22.06], [1.69, 9.5, 22.99], [-1.33, 5.96, 23.14], [-0.58, 3.23, 23.89], [-3.93, 6.87, 24.04], [0.18, 12.49, 23.95], [0.03, 8.54, 23.75], [2.74, 10.12, 24.81], [-2.3, 6.44, 24.91], [1.8, 11.95, 24.79], [3.76, 8.06, 25.2], [-0.69, 5.44, 25.63], [-3.38, 7.96, 44.36], [2.92, 10.25, 44.2], [1.48, 11.88, 44.31], [2.25, 4.19, 44.13], [-2.12, 6.22, 44.02], [2.86, 6.21, 43.94], [3.73, 8.2, 44.1], [-0.63, 7.88, 43.82], [-2.11, 9.62, 43.81], [-0.82, 4.35, 43.76], [-4.7, 7.86, 42.6], [1.51, 6.39, 42.31], [2.02, 9.86, 42.3], [-0.83, 13.38, 42.33], [0.73, 11.79, 42.22], [0.75, 4.29, 42.26], [-0.79, 10.21, 42.06], [-3.07, 6.28, 42.07], [-3.54, 9.67, 42.08], [0.39, 8.28, 41.94], [-0.78, 4.26, 40.6], [2.98, 6.42, 40.49], [4.46, 8.2, 40.52], [-1.13, 7.9, 40.34], [-2.12, 9.9, 40.27], [2.96, 9.92, 40.26], [1.99, 4.46, 40.21], [1.46, 11.65, 40.06], [-2.13, 5.96, 40.04], [1.66, 8.11, 39.95], [0.43, 4.1, 38.62], [-0.66, 10.13, 38.51], [3.91, 6.1, 38.5], [-3.42, 9.61, 38.46], [0.08, 0.6, 38.36], [0.11, 8.05, 38.36], [-3.42, 6.5, 38.26], [-1.17, 2.55, 38.22], [-0.66, 5.97, 38.22], [0.43, 12.01, 38.11], [1.65, 7.98, 36.76], [-2.12, 10.14, 36.7], [1.48, 4.47, 36.68], [1.99, 11.63, 36.52], [2.96, 6.19, 36.45], [-2.1, 6.19, 36.45], [-1.12, 8.19, 36.38], [4.46, 7.91, 36.22], [2.98, 9.69, 36.19], [-0.79, 11.84, 36.13], [0.43, 7.82, 34.79], [-3.54, 6.41, 34.68], [-3.04, 9.82, 34.67], [-0.79, 5.87, 34.63], [0.78, 4.32, 34.53], [0.75, 11.77, 34.53], [-0.79, 2.77, 34.43], [2.03, 6.27, 34.39], [1.52, 9.69, 34.38], [0.43, 0.83, 34.27], [-0.79, 11.71, 32.93], [-2.08, 6.41, 32.86], [-0.62, 8.19, 32.84], [3.94, 7.91, 32.68], [2.97, 9.91, 32.61], [-2.1, 9.91, 32.62], [1.99, 11.91, 32.54], [1.48, 4.18, 32.39], [2.94, 5.96, 32.36], [-3.41, 8.11, 32.3], [0.44, 11.55, 30.94], [-0.67, 2.69, 30.83], [-1.2, 6.12, 30.81], [1.66, 9.59, 30.78], [0.08, 8.05, 30.7], [0.13, 0.61, 30.69], [1.63, 6.49, 30.65], [-1.17, 9.99, 30.52], [-0.64, 13.44, 30.66], [0.41, 4.57, 30.46], [-3.42, 8.01, 29.04], [2.97, 10.14, 29.0], [1.58, 11.84, 29.03], [1.99, 4.2, 28.85], [-2.16, 6.18, 28.77], [3.02, 6.21, 28.86], [3.91, 8.24, 28.72], [-0.53, 7.84, 28.5], [-2.09, 9.67, 28.49], [-0.77, 4.41, 28.46], [-4.79, 7.8, 27.09], [1.94, 6.45, 26.79], [2.01, 9.78, 26.73], [-0.26, 13.33, 27.88], [0.75, 11.75, 26.89], [0.83, 4.38, 26.96], [-0.78, 10.16, 26.81], [-2.97, 6.44, 26.65], [1.44, 2.27, 26.62], [0.43, 8.18, 26.6]], "largest_force_eV_per_A": 0.01}, "notes_on_the_results": {"warnings": ["ZnTiO₃'s bare levels, and so the dipole, are those of its partly filled plane, and may be far from a real surface's. So may the line-up, where the crystals hardly bond."]}, "run_times": ["structure search with the learned potential PET-MAD and D3 (240 atoms): 683 s on 16 vCPUs (AMD EPYC).", "r²SCAN+rVV10 potentials and edges of a bulk crystal in our DFT code, 2 runs (10 to 40 atoms): 9 to 10 s each on 16 vCPUs (AMD EPYC).", "HSE06 band edges of a bulk crystal in our DFT code (10 atoms): 10 s on 16 vCPUs (AMD EPYC).", "HSE06 band edges of a bulk crystal in our DFT code (40 atoms): 12 s on 60 vCPUs (AMD EPYC).", "r²SCAN+rVV10 relaxation of a slab in our DFT code, 5 runs (100 to 240 atoms): 42 to 554 s each on 16 vCPUs (AMD EPYC).", "r²SCAN+rVV10 single point of a slab in our DFT code, 2 runs (240 atoms): 230 to 237 s each on 60 vCPUs (AMD EPYC).", "r²SCAN+rVV10 single point of a slab in our DFT code, 3 runs (100 to 140 atoms): 72 to 324 s each on 16 vCPUs (AMD EPYC, Intel Xeon)."]}